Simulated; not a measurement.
{"material": "amorphous Ge₄₀Ga₁₄S₂₃Te₂₃", "family": "chalcogenide glasses", "design": {"Ge": 40, "As": 0, "Sb": 0, "Si": 0, "Ga": 14, "chalcogens": {"Te": 50, "S": 50}}, "nominal_atomic_percent": {"Ge": 40, "Ga": 14, "S": 23.0, "Te": 23.0}, "method": "One small cell of this glass, which a learned potential quenched from the melt. r²SCAN-D3 in the DFT code relaxed the atoms without spin, in a cell whose volume the potential had set, and HSE06 was run on the result. A gap lies between a cell's highest filled and lowest empty levels at Γ. The gap without tail states leaves about four orbitals per hundred atoms out of each band. The formation energy is from the elements' crystals, with no correction. The quench is many orders of magnitude faster than any real melt's, and the glass has no hydrogen or pores, so a deposited film may be denser or lighter. This composition may crystallise or unmix when it is really melted. In tests r²SCAN-D3 lowered the potential's resting cells by 20 to 75 meV/atom, so the potential's structures are approximate.", "check_against_measurements": "None of these values has been checked against measurements.", "atoms_in_the_cell": {"Ga": 10, "Ge": 31, "S": 18, "Te": 18}, "shows_crystalline_order": false, "formation_energy_ev_per_atom": -0.151, "r2scan_gap_ev": 0.58, "r2scan_gap_without_tail_states_ev": 1.241, "hse06_gap_ev": 0.878, "hse06_gap_without_tail_states_ev": 1.579, "relaxation": {"converged": true, "steps": 25, "energy_change_ev": -3.222, "largest_force_left_ev_per_angstrom": 0.061}, "structure_from_the_learned_potential": {"cubic_cell_side_angstrom": 12.813, "positions_angstrom": {"Ga": [[4.753, 2.547, 2.844], [1.007, 12.35, 9.196], [3.561, 5.705, 4.228], [3.717, 8.423, 6.628], [10.164, 12.289, 7.07], [1.661, 10.404, 12.273], [0.451, 10.285, 6.206], [9.799, 2.913, 6.785], [10.685, 1.532, 9.67], [11.483, 7.278, 1.056]], "Ge": [[10.923, 8.115, 11.636], [6.634, 7.836, 4.158], [7.163, 9.568, 2.492], [4.97, 11.512, 11.385], [0.257, 4.043, 2.528], [12.784, 2.065, 4.14], [7.031, 9.893, 5.743], [3.055, 0.578, 8.306], [6.924, 5.767, 2.612], [9.065, 4.353, 2.732], [7.345, 7.719, 8.839], [8.04, 4.208, 10.442], [0.347, 8.897, 2.056], [0.565, 3.061, 10.921], [3.614, 12.694, 5.928], [12.722, 8.452, 9.891], [8.164, 2.031, 2.633], [6.897, 8.631, 0.25], [10.228, 10.474, 4.022], [6.53, 12.304, 0.369], [4.954, 8.979, 11.604], [11.18, 4.184, 11.791], [1.998, 6.793, 7.563], [9.594, 12.685, 2.718], [6.006, 12.211, 5.224], [7.007, 4.884, 5.98], [8.848, 9.407, 11.773], [1.783, 4.331, 6.773], [3.165, 5.732, 12.453], [11.061, 4.895, 1.359], [5.704, 5.216, 11.549]], "S": [[11.471, 3.088, 8.25], [9.888, 1.061, 5.476], [4.662, 4.87, 2.401], [5.769, 9.13, 7.524], [12.53, 12.187, 7.235], [5.365, 7.14, 10.16], [3.977, 4.469, 6.037], [4.29, 7.892, 4.392], [12.518, 10.447, 4.036], [7.928, 9.778, 9.789], [12.469, 10.462, 0.49], [2.73, 10.505, 6.018], [1.504, 10.165, 9.946], [12.574, 0.719, 10.796], [9.352, 10.211, 6.247], [9.221, 0.003, 9.005], [9.527, 2.582, 11.478], [7.145, 6.351, 0.342]], "Te": [[1.558, 6.352, 10.179], [5.435, 12.708, 9.145], [10.103, 6.012, 10.127], [2.762, 3.086, 9.09], [12.41, 7.989, 7.221], [7.448, 3.114, 8.066], [5.281, 11.517, 2.708], [6.272, 2.115, 0.63], [9.714, 8.161, 2.836], [6.56, 2.241, 4.754], [1.926, 3.354, 0.515], [11.89, 0.875, 1.941], [9.136, 11.829, 0.071], [1.026, 6.149, 3.91], [3.076, 8.429, 0.628], [2.925, 12.636, 12.498], [2.63, 1.148, 3.732], [9.784, 5.057, 5.204]]}}, "structure_relaxed_by_dft": {"cubic_cell_side_angstrom": 12.813, "positions_angstrom": {"Ga": [[4.532, 2.754, 2.911], [0.926, 12.393, 9.065], [3.465, 5.967, 4.198], [3.751, 8.439, 6.807], [10.002, 11.984, 7.043], [1.378, 10.541, 12.423], [0.546, 10.161, 6.048], [9.735, 2.768, 6.669], [10.685, 1.447, 9.541], [11.557, 7.274, 1.114]], "Ge": [[11.178, 8.847, 12.046], [6.58, 7.889, 4.546], [7.141, 9.429, 2.645], [4.818, 11.292, 11.426], [0.346, 3.845, 2.341], [0.085, 2.19, 4.283], [6.741, 10.035, 5.828], [3.155, 0.588, 8.327], [7.448, 5.936, 2.602], [9.324, 4.368, 2.485], [7.428, 7.685, 8.693], [8.102, 4.241, 10.203], [0.431, 8.323, 2.623], [0.621, 3.331, 10.484], [3.84, 12.679, 5.95], [12.669, 8.589, 9.944], [8.215, 2.17, 2.543], [6.916, 8.613, 0.283], [9.458, 10.24, 3.527], [6.307, 12.264, 0.393], [4.743, 8.614, 11.804], [11.204, 4.155, 11.575], [2.12, 6.696, 7.792], [9.474, 0.054, 3.129], [6.22, 12.386, 4.922], [7.093, 5.225, 5.763], [8.799, 9.488, 11.777], [2.089, 4.267, 6.878], [3.442, 5.769, 0.158], [11.292, 4.84, 1.116], [5.935, 5.193, 11.565]], "S": [[11.517, 2.853, 8.009], [9.631, 0.796, 5.497], [4.376, 5.025, 2.3], [5.708, 9.227, 7.778], [12.414, 11.971, 7.112], [5.616, 7.048, 10.134], [4.157, 4.63, 5.832], [4.198, 8.106, 4.504], [12.738, 10.144, 3.869], [8.206, 9.664, 9.641], [12.009, 10.737, 0.133], [2.745, 10.564, 6.569], [1.442, 10.233, 10.048], [12.656, 0.881, 10.638], [9.096, 10.024, 6.118], [9.293, 12.602, 9.052], [9.454, 2.613, 11.269], [7.426, 6.344, 0.25]], "Te": [[1.484, 6.576, 10.407], [5.458, 12.685, 9.31], [10.027, 6.016, 10.089], [3.462, 3.12, 8.914], [12.535, 7.944, 7.311], [7.4, 3.153, 7.911], [5.146, 11.265, 2.61], [6.164, 2.118, 0.742], [9.666, 7.584, 2.941], [6.553, 2.689, 4.589], [2.007, 3.394, 0.18], [11.879, 0.845, 2.228], [8.882, 11.964, 0.046], [0.855, 6.116, 4.06], [2.574, 8.664, 1.118], [2.836, 12.649, 12.44], [2.595, 1.045, 3.722], [9.891, 4.815, 5.053]]}}, "run_times": ["a learned potential's quench at 0.5 K/ps in LAMMPS, 4 melts to a run, 4 runs (400 atoms): 5,385 to 8,041 s each on 4 vCPUs (AMD EPYC, Intel Xeon).", "a learned potential's quench of 6 small cells in LAMMPS (83 atoms): 294 s on 4 vCPUs (AMD EPYC).", "r²SCAN-D3 relaxation, 6 runs (77 to 83 atoms): 162 to 381 s each on 16 vCPUs (Intel Xeon).", "r²SCAN-D3 single point, 6 runs (77 to 83 atoms): 13 to 28 s each on 16 vCPUs (Intel Xeon).", "HSE06 single point, 6 runs (77 to 83 atoms): 31 to 74 s each on 16 vCPUs (Intel Xeon)."]}